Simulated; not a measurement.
{"property": "local vibrational modes of a defect", "host": "wurtzite GaN", "formula": "GaN", "defect": "B on a site of Ga paired with Sc on a site of Ga", "symbol": "B_Ga–Sc_Ga", "charge": "+1", "space_group_of_the_host": "P6_3mc", "series": ["Local modes of B on a site of Ga paired with another defect, in wurtzite GaN", "Local modes of B_Ga–Sc_Ga in wurtzite GaN, by charge", "Local modes of B_Ga–Sc_Ga(+1) across hosts"], "method": "Every value is calculated by DFT, and not measured, in the plane-wave PAW program VASP 6.6.1, and is in the meta-GGA r²SCAN unless it's under another method's name. The cell has 72 sites, on the lattice of r²SCAN in our DFT code, with one mean-value k-point, a cutoff of 500 eV and the PAW files B_GW, Ga_d_GW, N_GW_new and Sc_sv_GW. Its charge has a uniform background, and its forces no correction for that. Each run began with a rough one in PBEsol, from neutral atoms, whose mismatch in charge can set off a BRMIX warning there. The form and spin that it starts from were the lowest at this charge in HSE06, in a search of many sites, shapes and spins in our DFT code, on an earlier build, in which this charge is stable for some Fermi levels. That leaves out states whose carrier spreads into the host's bands. Such a search misses a lower form in about 4% of cases. r²SCAN relaxed that start, and moved the light atom (B#1) by ±0.02 Å along three axes. The other force constants began as the perfect supercell's in r²SCAN, with guessed springs for new bonds. Those that a local mode needs were then calculated, by further moves along it, until at least 95% of it lay along calculated moves. That analysis is by our own code. To compare methods, the screened hybrid HSE06 and the GGAs PBEsol and RPBE were each set to relax the defect in that cell, and to move it there along the highest of those modes, up to three (only the highest of a degenerate set), allowing for a small change in their shape. All keep that one lattice. Each method's own would change its values. There is no dispersion term, spin–orbit coupling, temperature or zero-point expansion of the lattice.", "lab_check": "For modes of heavier atoms, r²SCAN passed a check against 45 measured lines in semiconductors, with none in an oxide. It found no mode for one. Its harmonic values of the rest were 2.0% off on average and 9% at worst, and its changes between defects in one host were 8% off, with the right sign in 269 of the 270 that were over 3%. HSE06 was about 2% off, and PBEsol and RPBE 3 to 4% too low. Over both H and heavier atoms, 45 isotope shifts were 4.6% off. Most of the measured lines were read in abstracts, reviews and tables, and no mode in a gap of the host's bands was among them.", "known_error": "In 95 defects in oxides, nitrides and other crystals with wide gaps, a cell of about twice this size changed local modes by 0.5% on average and 2.6% at most, but for one that relaxed otherwise. A 2×2×2 k-mesh changed those of about 120 defects by 0.2% on average and 3% at most. Harder PAW files at 950 eV changed 115 defects' modes by 0.5% on average and 7% at most. Moving every atom changed three defects' by at most 0.2%. A mode near a band's edge can count as local in one cell and not in another, and one can be missed if it's weakly localised, above all in a gap, or if it lies mostly on a displaced neighbour. Under 1,000 cm⁻¹ HSE06's values, which come from its forces, are now and then rough. ", "definitions": "A local mode here lies outside the perfect crystal's phonon bands (over 1% above their top, or in a gap and 2.5% clear of them), and has at least 30% of its kinetic energy on the light atoms and their neighbours. The defect's other atoms may have modes of their own, which are given apart, and only where they were calculated and lie over 2% above the bands. The point group is that of the atoms within about 3 Å of the defect, to 0.05 Å. Modes that it makes degenerate are given as one, at their mean, since the cell's shape and its k-points can split them, and can lower the point group too. Wavenumbers are harmonic unless they're called anharmonic, and are for each element's commonest isotope. Whether a mode shows in infrared absorption or Raman scattering isn't calculated. A light atom's force constants and own wavenumbers are with every other atom held, along its three principal axes, and aren't lines of a spectrum. Its quartiles are those of the wavenumbers among which its kinetic energy along that axis is shared once all atoms move. Inside the host's bands these are rough, since they rest mostly on the perfect crystal's force constants, and are no sharp lines. A small v is a vacancy.", "notes": ["In the search this charge was not stable in r²SCAN, so it may not occur in equilibrium."], "structure_in_r²SCAN": {"shape": "One B lies 0.59 Å from a 4-fold site of Ga, with 3 N at 1.49 to 1.53 Å. One Sc lies on a 4-fold site of Ga, with 4 N at 2.05 to 2.15 Å. Those two atoms are 3.25 Å apart.", "point_group": "Cs", "atoms_Å": {"B#1": "0.000 0.000 0.000", "N#2": "-0.004 -0.321 1.453", "N#3": "-1.330 0.313 -0.682", "N#4": "1.335 0.300 -0.681", "Sc#5": "0.008 -2.303 2.295", "N#6": "0.004 -2.658 -0.838"}, "largest_force_left_eV/Å": 0.008}, "electrons_in_r²SCAN": {"net_spin_μB": 1, "moments_in_the_atoms'_spheres_μB": {"N#6": 0.58}, "least_gap_within_one_spin_at_the_k_point_eV": 0.99, "energies_of_other_net_spins_above_it_unrelaxed_eV": {"3 μB": 3.57}}, "top_of_the_host's_phonon_bands_in_r²SCAN": "742 cm⁻¹, from the force constants of a perfect cell of 156 sites. Those lack the long-range field of the longest longitudinal optical waves, which may lie higher, or in a gap. Without that field a gap among the optical bands can also close, and a mode in it then isn't listed.", "local_modes": [{"r²SCAN_wavenumber_cm⁻¹": 1005, "degeneracy": 1, "lies": "35% above the host's phonon bands", "motion": "It mainly stretches N#2–B#1.", "shares_of_its_kinetic_energy": {"B#1": 0.66, "N#2": 0.27, "N#3": 0.02, "N#4": 0.02}, "moves_for_a_longest_of_1": {"B#1": "0.00 0.24 -0.97", "N#2": "0.00 -0.12 0.56", "N#3": "0.04 -0.03 0.15", "N#4": "-0.04 -0.02 0.15"}, "changes_of_bonds_with_those_moves": {"B#1–N#2": 1.57, "B#1–N#3": -0.59, "B#1–N#4": -0.58}, "direction_of_B#1's_move": "14° from the c axis", "isotopes_in_r²SCAN": [{"change": "¹⁰B in place of ¹¹B at B#1", "wavenumber_cm⁻¹": 1038, "shift_cm⁻¹": 32.9}, {"change": "¹⁵N in place of ¹⁴N at N#2", "wavenumber_cm⁻¹": 997, "shift_cm⁻¹": -8.6}], "by_method_cm⁻¹": {"r²SCAN": 1005, "HSE06": 1023, "PBEsol": 994, "RPBE": 1011}, "methods'_range_as_%_of_their_mean": 2.9}, {"r²SCAN_wavenumber_cm⁻¹": 939, "degeneracy": 1, "lies": "26% above the host's phonon bands", "shares_of_its_kinetic_energy": {"B#1": 0.67, "N#3": 0.13, "N#4": 0.13, "N#2": 0.02}, "moves_for_a_longest_of_1": {"B#1": "1.00 -0.01 0.00", "N#2": "-0.15 0.00 0.01", "N#3": "-0.37 0.02 -0.14", "N#4": "-0.36 -0.02 0.14"}, "changes_of_bonds_with_those_moves": {"B#1–N#3": 1.26, "B#1–N#4": -1.26}, "direction_of_B#1's_move": "90° from the c axis", "isotopes_in_r²SCAN": [{"change": "¹⁰B in place of ¹¹B at B#1", "wavenumber_cm⁻¹": 970, "shift_cm⁻¹": 31.1}], "by_method_cm⁻¹": {"r²SCAN": 939, "HSE06": 964, "PBEsol": 936, "RPBE": 956}, "methods'_range_as_%_of_their_mean": 2.9}, {"r²SCAN_wavenumber_cm⁻¹": 833, "degeneracy": 1, "lies": "12% above the host's phonon bands", "motion": "It's mostly a motion of other atoms, with under a tenth of its kinetic energy on B#1.", "shares_of_its_kinetic_energy": {"N#4": 0.33, "N#3": 0.32, "N#2": 0.27, "B#1": 0.02}, "moves_for_a_longest_of_1": {"B#1": "-0.01 -0.03 0.30", "N#2": "0.00 -0.32 0.85", "N#3": "-0.76 0.13 -0.62", "N#4": "0.77 0.12 -0.63", "Sc#5": "0.00 0.07 -0.04"}, "changes_of_bonds_with_those_moves": {"B#1–N#2": 0.6, "B#1–N#3": 1.1, "B#1–N#4": 1.13}, "isotopes_in_r²SCAN": [{"change": "¹⁰B in place of ¹¹B at B#1", "wavenumber_cm⁻¹": 834, "shift_cm⁻¹": 0.8}], "by_method_cm⁻¹": {"r²SCAN": 833, "HSE06": 842, "PBEsol": 807, "RPBE": 826}, "methods'_range_as_%_of_their_mean": 4.2}, {"r²SCAN_wavenumber_cm⁻¹": 502, "degeneracy": 1, "lies": "in the gap between the host's phonon bands, from 342 to 538 cm⁻¹", "motion": "It's mostly a motion of other atoms, with under a tenth of its kinetic energy on B#1.", "shares_of_its_kinetic_energy": {"N#2": 0.5, "N#4": 0.17, "N#3": 0.1, "Sc#5": 0.08}, "moves_for_a_longest_of_1": {"B#1": "0.01 0.05 -0.18", "N#2": "0.06 0.99 0.08", "N#3": "-0.02 -0.34 -0.28", "N#4": "-0.01 -0.46 -0.37", "Sc#5": "0.00 -0.20 0.09"}, "isotopes_in_r²SCAN": [{"change": "¹⁵N in place of ¹⁴N at N#2", "wavenumber_cm⁻¹": 494, "shift_cm⁻¹": -8.1}]}, {"r²SCAN_wavenumber_cm⁻¹": 493, "degeneracy": 1, "lies": "in the gap between the host's phonon bands, from 342 to 538 cm⁻¹", "motion": "It's mostly a motion of other atoms, with under a tenth of its kinetic energy on B#1.", "shares_of_its_kinetic_energy": {"N#3": 0.45, "N#4": 0.4}, "moves_for_a_longest_of_1": {"B#1": "-0.07 0.00 -0.01", "N#2": "0.10 0.07 0.00", "N#3": "-0.11 -0.99 -0.09", "N#4": "-0.09 0.94 0.05"}, "changes_of_bonds_with_those_moves": {"B#1–N#3": -0.13, "B#1–N#4": 0.14}}, {"r²SCAN_wavenumber_cm⁻¹": 440, "degeneracy": 1, "lies": "in the gap between the host's phonon bands, from 342 to 538 cm⁻¹", "shares_of_its_kinetic_energy": {"B#1": 0.26, "N#4": 0.21, "N#3": 0.21, "N#2": 0.1, "Sc#5": 0.06}, "moves_for_a_longest_of_1": {"B#1": "-0.04 -1.00 -0.05", "N#2": "-0.03 -0.53 0.10", "N#3": "-0.02 -0.81 0.02", "N#4": "-0.06 -0.81 0.02", "Sc#5": "0.00 0.22 -0.10"}, "direction_of_B#1's_move": "87° from the c axis", "isotopes_in_r²SCAN": [{"change": "¹⁰B in place of ¹¹B at B#1", "wavenumber_cm⁻¹": 445, "shift_cm⁻¹": 5.1}]}, {"r²SCAN_wavenumber_cm⁻¹": 426, "degeneracy": 1, "lies": "in the gap between the host's phonon bands, from 342 to 538 cm⁻¹", "shares_of_its_kinetic_energy": {"N#2": 0.33, "B#1": 0.2, "N#3": 0.13, "N#4": 0.13}, "moves_for_a_longest_of_1": {"B#1": "-0.04 -0.13 -0.85", "N#2": "-0.03 -0.42 -0.91", "N#3": "-0.12 0.12 -0.61", "N#4": "0.04 0.12 -0.60", "Sc#5": "0.00 -0.08 0.07"}, "isotopes_in_r²SCAN": [{"change": "¹⁰B in place of ¹¹B at B#1", "wavenumber_cm⁻¹": 430, "shift_cm⁻¹": 3.7}, {"change": "¹⁵N in place of ¹⁴N at N#2", "wavenumber_cm⁻¹": 421, "shift_cm⁻¹": -5.2}]}, {"r²SCAN_wavenumber_cm⁻¹": 424, "degeneracy": 1, "lies": "in the gap between the host's phonon bands, from 342 to 538 cm⁻¹", "shares_of_its_kinetic_energy": {"N#3": 0.25, "N#4": 0.25, "B#1": 0.19, "N#2": 0.12}, "moves_for_a_longest_of_1": {"B#1": "0.99 -0.07 -0.05", "N#2": "0.69 -0.06 -0.05", "N#3": "0.99 -0.11 -0.05", "N#4": "1.00 0.04 -0.01"}, "isotopes_in_r²SCAN": [{"change": "¹⁰B in place of ¹¹B at B#1", "wavenumber_cm⁻¹": 428, "shift_cm⁻¹": 3.7}]}], "light_atoms_in_r²SCAN": [{"atom": "B#1", "neighbours_Å": {"N#2": 1.488, "N#3": 1.527, "N#4": 1.528}, "principal_axes": [{"axis": "0.01 -0.25 0.97", "force_constant_eV/Å²": 30.3, "own_wavenumber_cm⁻¹": 865, "quartiles_cm⁻¹": [500, 1010, 1010]}, {"axis": "1.00 0.00 -0.01", "force_constant_eV/Å²": 26.9, "own_wavenumber_cm⁻¹": 814, "quartiles_cm⁻¹": [490, 940, 940]}, {"axis": "0.01 0.97 0.25", "force_constant_eV/Å²": 16.2, "own_wavenumber_cm⁻¹": 633, "quartiles_cm⁻¹": [440, 700, 740]}]}], "bonds_by_method_Å": {"mean from B#1 to N#2, N#3 and N#4": {"r²SCAN": 1.514, "HSE06": 1.513, "PBEsol": 1.52, "RPBE": 1.515}}, "host_crystal": {"primitive_cell_Å": ["3.1839 0.0000 0.0000", "-1.5920 2.7574 0.0000", "0.0000 0.0000 5.1846"], "supercell_matrices": {"72 sites": [[-2, 1, 1], [2, -1, 1], [3, 3, 1]]}}, "run_times": ["r²SCAN relaxation, force constants and local modes, in VASP, in the small cell (72 atoms): 14,236 s on 16 vCPUs (Intel Xeon).", "HSE06 relaxation and displacements, in VASP, in the small cell (72 atoms): 5,672 s on 32 vCPUs (AMD EPYC).", "PBEsol relaxation and displacements, in VASP, in the small cell (72 atoms): 1,487 s on 16 vCPUs (AMD EPYC).", "RPBE relaxation and displacements, in VASP, in the small cell (72 atoms): 1,792 s on 16 vCPUs (AMD EPYC).", "r²SCAN single point at another spin, in VASP, in the small cell (72 atoms): 204 s on 16 vCPUs (AMD EPYC)."]}